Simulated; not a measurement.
{"property": "structure and energy of a dislocation's core", "host": "GaAs", "host_structure": "zinc-blende", "dislocation": "perfect screw dislocation", "burgers_vector": "1/2⟨110⟩, 4.01 Å long", "line": "⟨110⟩", "form": "shuffle set, in the middle of a six-membered ring (rings as seen along the line)", "series": "The perfect screw dislocation by host and by form, and the dislocations of GaAs.", "cell": "A periodic cell of 288 atoms, 8.0 Å long along the line, has two straight dislocations of opposite sign. Each lies 20 Å from the nearest other, and the cell was strained to cancel its mean stress, except along the line. They were begun undissociated, and the cell is too small for widely split partials.", "method": "Plane-wave PAW DFT, at 0 K, with no vibrations or spin–orbit coupling. Every run has a cutoff of 330 eV (the middle of its fade, and below the program's default for many elements), with the DFT code's larger frozen core for As, and Gaussian smearing of 0.01 eV. r²SCAN relaxed the structures, at its own lattice. The values in HSE06 and a dielectric-dependent r²SCAN hybrid (8.6% exact exchange, which is 1/ε∞ in r²SCAN) are single points on those. Each supercell's energy follows the DFT code's search for lower electronic states, magnetic ones included. Forces are under 0.005 eV/Å on a 1×1×2 k-mesh that is shifted by a quarter step. The final energies and bands are on Γ-centred meshes, of 1×1×6 in r²SCAN, and 1×1×4 in HSE06 and the dielectric-dependent r²SCAN hybrid.", "search": "Classical potentials, fitted to other crystals of this sort or to this one, relaxed 7580 starts from elasticity, some after heating. DFT relaxed 2 of their low or well-known forms. It also relaxed 3 from further searches in this crystal or its relatives, by DFT or with a potential's help. The learned potential PET-MAD then relaxed 320 random leaps from the lowest, and DFT relaxed 2 of its other forms. Only neutral, stoichiometric cells of this period were tried.", "definition": "Energies are for each Å of one dislocation, as the mean of the two. The excess is over the same atoms in the perfect crystal, and depends on this cell. The core's energy is that less the array's anisotropic elastic energy, such that a lone dipole of width d along x has 2 E_core + 2 K ln(d/b). So it depends on the choice of b as the core's radius. The excess volume is the cell's over the crystal's for the same atoms, at the crystal's length along the line. Forms are compared by the core's energy, with r²SCAN's elastic energies in every method.", "known_errors": "This kind of calculation missed its check against measurements. Only 4 of 11 HSE06 level depths were within a factor of 1.5 (median error 61%), and those of partials in CdTe, ZnSe and GaN, which charge each other in these cells, were 680–850% too deep. r²SCAN matched 9 of 11 imaged forms, no better than guessing, missing AlN's edge and GaN's mixed core. Two spacings in CdTe were 1% and 11% too wide. Energies and bond lengths are unchecked. For the lowest forms of 12 partials and Lomer dislocations, a cell with 1.8 times the atoms changed the core's energy by 0.005 eV/Å (2%) on average, and the array's HSE06 gap by 0.05 eV (5%). Split and metallic cores can change several times as much. In 19 random cases, twice as many leaps from another seed found a lower form twice, by up to 0.015 eV/Å (4%), and once missed the first search's, by 0.07 eV/Å (12%). In 58 tests of r²SCAN, PBEsol and RPBE on small cells, these settings gave forces within 0.5% of those at 600 eV with the default cores.", "doubts": ["Some of these results are doubtful; see the notes after them."], "excess_energy_eV_per_ang": {"r²SCAN": 0.838, "HSE06": 0.837, "dielectric-dependent r²SCAN hybrid": 0.869}, "in_r²SCAN": {"core_energy_eV_per_ang": 0.451, "elastic_energy_eV_per_ang": 0.387, "prefactor_K_eV_per_ang": 0.358, "excess_volume_ang3_per_ang": 1.5, "crystal": {"lattice_ang": {"a": 5.669}, "stiffness_GPa": {"C11": 117, "C12": 50, "C44": 60}}}, "forms": {"energy_over_r²SCAN's_lowest_form_eV_per_ang": {"a bonding from a further search, split or spread over 8 Å": {"r²SCAN": 0.0, "HSE06": 0.0, "dielectric-dependent r²SCAN hybrid": 0.0}}}, "Kohn_Sham_levels": {"about": "In eV above the perfect crystal's valence edge, as the potential at the atoms farthest from the cores places it, and at the mesh's k-points. They include the shifts from the array's strain. Where has_gap is false, bands overlap or are partly filled. bands has up to four filled and four empty ones that reach into the gap (in a magnetic cell each is one spin's), each as its lowest and highest level, its filling, and at its end nearest mid-gap its shares within 2.3 bonds of each core (where an even spread gives 0.12).", "r²SCAN": {"crystal's_gap": 0.96, "highest_filled_level": 0.16, "lowest_empty_level": 0.69, "has_gap": true}, "HSE06": {"crystal's_gap": 1.36, "highest_filled_level": 0.18, "lowest_empty_level": 1.06, "has_gap": true, "bands": [[-0.4, 0.06, 1.0, 0.11, 0.11], [-0.25, 0.11, 1.0, 0.15, 0.15], [-0.25, 0.18, 1.0, 0.12, 0.12], [1.06, 1.88, 0.0, 0.19, 0.19], [1.24, 1.88, 0.0, 0.36, 0.31], [1.29, 1.94, 0.0, 0.33, 0.37]]}, "dielectric-dependent r²SCAN hybrid": {"crystal's_gap": 1.37, "highest_filled_level": 0.18, "lowest_empty_level": 1.07, "has_gap": true}}, "structure_in_r²SCAN": {"about": "z is along the line, and y normal to {111}. The atoms nearest to a core are given as element, x, y and z in Å from its middle, and Löwdin charge in e (less the cell's mean). Atoms count as bonded within 1.2 times the crystal's bond, and like ones that share no unlike neighbour within 1.22 times their covalent radii's sum and 1.4 bonds (1.5 if both lack a neighbour).", "cell_ang": [[21.19, -19.63, 2.0], [20.63, 19.63, -2.01], [0.0, 0.0, 8.02]], "one of the two cores": {"period_ang": 4.01, "in_8.02_ang_of_line": {"rings_of_3_4_5_or_7_atoms": {}, "atoms_without_their_four_usual_neighbours": {}}, "shortest_and_longest_bonds_ang": {"Ga–As": [2.38, 2.71]}, "least_and_greatest_bond_angle_deg": [90, 131], "least_and_greatest_Voronoi_volume_percent_over_the_crystal's": [-2.2, 1.8], "atoms": ["Ga 1.43 -0.95 1.61 0.11", "Ga 1.43 -0.96 5.62 0.11", "As -0.78 -1.71 0.60 -0.10", "As -0.78 -1.71 4.61 -0.10", "As 1.36 1.38 6.65 -0.11", "As 1.36 1.38 2.65 -0.11", "Ga -2.09 -0.86 6.40 0.10", "Ga -2.09 -0.86 2.39 0.10", "Ga 0.12 2.33 0.85 0.10", "Ga 0.12 2.33 4.86 0.10", "As -2.15 1.54 1.61 -0.12", "As -2.15 1.54 5.61 -0.12", "As 2.65 -1.81 7.62 -0.07", "As 2.65 -1.81 3.61 -0.07", "Ga -3.35 2.38 3.61 0.08", "Ga -3.35 2.38 7.62 0.08", "Ga -0.79 -4.17 0.85 0.07", "Ga -0.79 -4.17 4.85 0.07", "Ga 3.65 2.25 2.41 0.07", "Ga 3.65 2.25 6.42 0.07"]}}, "notes_on_the_results": {"doubts": ["The lowest form here is split into two 30° partials, side by side. "]}, "run_times": ["r²SCAN relaxations of a clean dipole's atoms and cell, in the DFT code, 5 runs (288 atoms): 942 to 3,738 s each on 16 vCPUs (AMD EPYC, Intel Xeon).", "r²SCAN single point of a clean dipole, with a search for lower electronic states, in the DFT code (288 atoms): 24 s on one H200.", "HSE06 single point of a clean dipole, with a search for lower electronic states, in the DFT code (288 atoms): 43 s on one H200.", "dielectric-dependent r²SCAN hybrid single point of a clean dipole, with a search for lower electronic states, in the DFT code (288 atoms): 51 s on one H200.", "a search for other forms of the cores, with the learned potential PET-MAD, 2 runs (288 atoms): 488 to 600 s each on 16 vCPUs (AMD EPYC).", "r²SCAN single point of the perfect supercell, with a search for lower electronic states, in the DFT code (288 atoms): 23 s on one H200.", "HSE06 single point of the perfect supercell, with a search for lower electronic states, in the DFT code (288 atoms): 30 s on one H200.", "dielectric-dependent r²SCAN hybrid single point of the perfect supercell, with a search for lower electronic states, in the DFT code (288 atoms): 36 s on one H200."]}